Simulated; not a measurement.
{"formula": "LiRaB3S6", "space_group": "Cc", "property": "Bader charges", "method": {"name": "r²SCAN, with Bader's analysis of the density", "program": "our DFT code", "known_error": "In our tests on over 100 crystals, our DFT code's and VASP's mean charges of an element differed by 0.01 e in the median, and by about 0.3 e at most, in perchlorates, where our DFT code's match a calculation with all the electrons."}, "notes": ["Sites are numbered by element in the order of the structure's list, and are given only where an element's atoms differ by 0.05 e or more.", "A Bader charge is not an oxidation state: in a salt it's usually smaller, and in an alloy it also counts how the atoms share the space.", "Our own script averages the atoms' charges, and gives any maximum of the density on a bond between two like atoms of a non-metal or metalloid to those atoms.", "The values leave out spin–orbit coupling.", "The remaining notes are on the crystal's structure and ground state.", "Nearly all the compounds of Ra from which the hull is built are copies of like elements' compounds, so a missing competing phase is likelier than usual.", "The gap in r²SCAN is typically 20 to 30% too narrow, by our tests."], "values": {"mean_charges_e": {"Li": 0.9, "Ra": 1.59, "B": 1.78, "S": -1.3}, "charges_of_unlike_sites_e": {"S1": -1.34, "S2": -1.35, "S3": -1.29, "S4": -1.27, "S5": -1.31, "S6": -1.26}, "mean_basin_volumes_Å3": {"Li": 4.0, "Ra": 31.2, "B": 4.6, "S": 34.5}}, "structure": {"cell": {"a": 15.333, "b": 8.961, "c": 8.469, "beta": 117.97}, "sites": [["Li", "4a", 0, 0.0974, 0], ["Ra", "4a", 0.1557, 0.3789, 0.4539], ["B", "4a", 0.1956, 0.043, 0.8788], ["B", "4a", 0.3285, 0.3116, 0.9084], ["B", "4a", 0.4136, 0.0032, 0.4752], ["S", "4a", 0.0157, 0.3772, 0.0198], ["S", "4a", 0.08, 0.0324, 0.3394], ["S", "4a", 0.2071, 0.2459, 0.8705], ["S", "4a", 0.294, 0.0885, 0.4152], ["S", "4a", 0.3303, 0.5028, 0.8549], ["S", "4a", 0.4389, 0.1965, 0.9873]], "relaxed_in": "r²SCAN", "starting_structure": "a guess, made by putting other elements into another crystal's structure, with its cell estimated from like compounds, by learned potentials and a fit to DFT's volumes"}, "ground_state": {"method": "r²SCAN", "program": "our DFT code", "energy_above_hull_meV_per_atom": 5, "magnetic_order": "none"}, "run_times": {"this_property": ["Our DFT code, r²SCAN single point with Bader charges (22 atoms, 96 k-points): 39 s on 16 vCPUs (Intel Xeon)."]}}